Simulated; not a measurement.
{"property": "ideal tensile strength", "host": "LiNbO3", "host_structure": "LiNbO3-type", "load": "tension along [2 -1 -1 3]", "series": ["Ideal strengths of LiNbO3-type LiNbO3", "The ideal strength of LiNbO3-type crystals in tension along [2 -1 -1 3]"], "definition": "The crystal is stretched along [2 -1 -1 3], which is z, with its atoms and the other five stresses relaxed. The ideal strength is the first peak of the true stress against the engineering strain, along a path that keeps the cell's periodicity and the symmetry that the load leaves. It is an upper bound for a crystal with no defects, and real ones usually fail far below it.", "method": "r²SCAN, PBEsol and RPBE each relaxed the crystal and followed its own path, in VASP 6.6.1 (a patched build), in a cell of 10 atoms with 200 k-points and Gaussian smearing of 0.07 eV. All values are from plane waves to 600 eV and the PAW datasets Li_sv_GW, Nb_sv_GW and O_GW_new. Stresses were corrected for the basis's Pulay stress. An optimiser of ours relaxed whatever the load's symmetry leaves free, until what was left should change the stress by about 1% or 0.02 GPa, though a point, even the peak, can be some 6% high where the crystal is about to give way. The highest point was then nudged, within that symmetry, and relaxed again more tightly. A fall of under 2% or 0.03 GPa isn't counted as a peak. The peak is the highest calculated point, so its strain can be off by half a step, and its stress can be about 2% low. HSE06 is a single point at r²SCAN's peak, on 27 k-points. Its stress is the slope of its energy along that path, with r²SCAN's change to the finer mesh added, so it only estimates its own peak. The runs had no spin. r²SCAN's path was tested near its highest stress, and further back if it was unstable there. The test took the phonons by finite displacements (Phonopy), at Γ alone, and long waves in every direction from the elastic constants under that stress. It misses instabilities at other wavevectors, and any that has healed by that strain. Wavevectors are in the conventional cell's reciprocal vectors. Gaps are those on the k-mesh. There is no spin–orbit coupling, zero-point motion or temperature.", "known_errors": "On the cases calculated so far, the main method missed its check against published measurements, most of them taken from abstracts or at second hand: the limit in tension should be at least the strength of the best whiskers, nanowires and sheets, and was 2.4 times that at the median of 31 axes. But it was over 10% below in 5, mostly fcc metals along [1 1 0], whose measurements are themselves doubtful. Over all, the order was right in 84% of the pairs whose measurements differ by over 30%. In a sample of cases, a finer k-mesh with less smearing moved most peaks by under 1%, but several metals' by up to 7%. Where a curve pauses, the mesh can also decide whether that pause counts as the first peak, and so change the value severalfold. Single points in a second code, our DFT code, on the same structures gave most peak stresses within 2%, and all over 1 GPa within 6%. Where PBEsol's peak was estimated in the same way as HSE06's, as a test, it missed that functional's own by 1% at the median, but by over 10% in a few cases.", "peak_stress_GPa": {"r2SCAN": 10.1, "PBEsol": 9.8, "RPBE": 4.14, "HSE06": 8.73}, "agreement": "The methods span 5.96 GPa, or 73% of their mean size.", "strain_at_the_peak_percent": {"r2SCAN": 8.8, "PBEsol": 8.7, "RPBE": 5.5}, "how_the_path_ends": {"r2SCAN, PBEsol and RPBE": "The stress passes through a smooth peak."}, "earlier_instability": "In r²SCAN no tested phonon or long wave is clearly unstable at a strain of 7.5%, where the stress is 96% of its highest.", "peak_stress_over_modulus_under_this_load_r2SCAN": 0.054, "unstrained_crystal": {"space_group": "R3c (161)", "conventional_cell_to_which_the_indices_refer": {"r2SCAN": {"a_ang": 5.136, "c_ang": 13.883, "gamma": 120.0}, "PBEsol": {"a_ang": 5.135, "c_ang": 13.827, "gamma": 120.0}, "RPBE": {"a_ang": 5.25, "c_ang": 14.182, "gamma": 120.0}}, "modulus_under_this_load_from_the_elastic_constants_r2SCAN_GPa": 185, "the_same_from_a_parabola_through_the_path's_first_three_points_r2SCAN_GPa": 186, "structure_r2SCAN": {"cell_ang": [[0.803, 1.483, 5.231], [-4.014, 1.483, 3.449], [-1.606, -2.965, 4.34]], "atoms_ang": ["Li -1.359 0.000 3.673", "Li -3.767 0.000 10.183", "Nb 0.001 0.000 -0.001", "Nb -2.408 0.000 6.509", "O -2.522 -1.437 4.934", "O -0.436 0.153 5.706", "O -2.770 1.284 4.842", "O -4.260 -0.198 6.758", "O -2.099 1.529 7.557", "O -1.777 -1.330 7.677"]}}, "path_r2SCAN": {"columns": ["strain_percent", "stress_GPa", "energy_meV_per_atom", "volume_change_percent", "strain_along_x_percent", "strain_along_y_percent", "the_Nb–O_bond_that_stretches_most_ang", "gap_eV"], "rows": ["0.0 | -0.01 | 0.0 | 0.0 | 0.0 | 0.0 | 2.135 | 4.0", "1.0 | 1.78 | 0.6 | 0.5 | -0.3 | -0.2 | 2.165 | 3.99", "2.5 | 4.26 | 3.5 | 1.2 | -0.7 | -0.5 | 2.218 | 3.93", "5.0 | 7.7 | 13.2 | 2.6 | -1.3 | -1.0 | 2.317 | 3.84", "7.5 | 9.7 | 27.3 | 4.3 | -1.6 | -1.4 | 2.444 | 3.77", "8.8 | 10.1 | 35.2 | 5.3 | -1.6 | -1.6 | 2.514 | 3.71", "10.0 | 9.82 | 43.3 | 6.5 | -1.6 | -1.6 | 2.595 | 3.65"]}, "tests_of_stability_r2SCAN": {"columns": ["strain_percent", "lowest_phonon", "stiffness_of_the_softest_long_wave_GPa"], "rows": ["7.5 | 4.36 THz at Γ | 17.8"]}, "path_PBEsol_strain_percent_and_stress_GPa": "0.0 -0.01; 1.0 1.74; 2.5 4.16; 5.0 7.51; 6.2 8.74; 7.5 9.5; 8.7 9.8; 10.0 9.48; 12.5 7.91", "path_RPBE_strain_percent_and_stress_GPa": "0.0 -0.01; 1.0 1.13; 2.5 2.56; 3.8 3.51; 4.4 3.84; 5.0 4.08; 5.5 4.14; 6.2 4.01; 7.5 3.47", "at_the_highest_stress_r2SCAN": {"space_group": "P1 (1)", "stresses_xx_yy_zz_yz_xz_xy_GPa_tension_positive": [0.0, 0.0, 10.1, 0.0, 0.0, 0.0], "bonds_in_the_cell_with_their_lengths_unstrained_and_here_ang": ["1 Nb–O: 2.13 to 2.51", "1 Nb–O: 2.13 to 2.46", "1 Li–O: 2.05 to 2.34", "1 Li–O: 2.05 to 2.21", "1 Li–O: 2.05 to 2.13", "1 Nb–O: 1.88 to 1.93", "1 Nb–O: 1.88 to 1.92", "12 more sets", "1 Nb–O: 1.88 to 1.82", "1 Nb–O: 1.88 to 1.81", "1 Nb–O: 2.13 to 2.05"], "structure": {"cell_ang": [[0.782, 1.455, 5.678], [-3.956, 1.481, 3.509], [-1.564, -2.911, 4.742]], "atoms_ang": ["Li -1.313 -0.006 4.032", "Li -3.702 0.031 10.975", "Nb 0.114 0.011 0.054", "Nb -2.304 -0.065 6.993", "O -2.478 -1.390 5.303", "O -0.458 0.166 6.133", "O -2.763 1.311 5.011", "O -4.221 -0.184 7.134", "O -2.129 1.524 8.007", "O -1.792 -1.284 8.230"]}}, "gaps_there_on_HSE06's_mesh_eV": {"HSE06": 4.75, "r2SCAN": 3.71}, "run_times": ["r²SCAN relaxation of the crystal, in VASP (10 atoms): 653 s on 32 vCPUs (AMD EPYC).", "r²SCAN relaxations along the path, in VASP, 3 runs (10 atoms): 789 to 1,619 s each on 32 vCPUs (AMD EPYC).", "HSE06 single point at the peak, in VASP (10 atoms): 683 s on 32 vCPUs (AMD EPYC).", "r²SCAN single point at the peak, in VASP (10 atoms): 43 s on 32 vCPUs (AMD EPYC).", "r²SCAN phonons and stiffness of the unstrained crystal, in VASP (20 atoms): 1,820 s on 32 vCPUs (AMD EPYC).", "r²SCAN phonons and stiffness of the strained crystal, in VASP (10 atoms): 5,336 s on 32 vCPUs (Intel Xeon).", "PBEsol relaxation of the crystal, in VASP (10 atoms): 86 s on 32 vCPUs (AMD EPYC).", "PBEsol relaxations along the path, in VASP (10 atoms): 1,158 s on 32 vCPUs (AMD EPYC).", "RPBE relaxation of the crystal, in VASP (10 atoms): 157 s on 32 vCPUs (Intel Xeon).", "RPBE relaxations along the path, in VASP, 2 runs (10 atoms): 192 to 1,254 s each on 32 vCPUs (AMD EPYC)."]}